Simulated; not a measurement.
{"material": "C2/c Ba₂ZnO₃(001) on P6₃/mmc CuScO₂(11-20)", "family": "junctions of semiconductors and insulators", "design": {"substrate": "CuScO2", "film": "Ba2ZnO3", "fit": 1}, "method": "One abrupt interface between two stoichiometric slabs in vacuum, at 0 K, with the film strained to the substrate. Indices are on the axes of each space group's standard setting. Each crystal was relaxed beforehand in r²SCAN+rVV10 in VASP. The learned potential PET-MAD ranked its faces and endings, and with D3 chose the arrangement, and but for magnetic metals and some other magnets set the film's thinning and inner displacements and each slab's far face, which DFT holds as they are. r²SCAN+rVV10 in our DFT code (PAW, 480 eV, dipole correction) relaxed up to 6 Å on each side of the interface, and the same atoms of each slab alone, for up to three pairs of endings. The values are those of the pair with the highest work of separation less the cost of its two cuts, which is the potential's less what the bare slabs gain in DFT. Band edges are those of the unstrained bulk crystals in HSE06, plus any spin–orbit shift from r²SCAN in VASP, lined up by the atoms' potentials in each slab's middle, and followed to the interface along any field there.", "check_against_measurements": {"summary": "The valence offsets were compared with published measurements on 103 pairs, whatever face was measured, and the conduction offsets on 40, many of them derived from measured gaps. They were 0.91 and 0.93 eV off (root mean square). Half of the valence offsets were within 0.38 eV, but 19 missed by over 1 eV, and the worst by 3.9 eV. Sorted afterwards, those with a face that is said to be made neutral by a partly filled plane, or with a warning of a field, did no better than predicting no change, and those with a gap of over 6 eV were about 1.2 eV off. The work and the dipole are unchecked. About a fifth of the library was added after this comparison: most of its magnets, ordered alloys and semimetals, every crystal of over 24 atoms, and those with Pr, Nd or a noble gas.", "properties": {"valence offset": {"bar": "missed, with a mean error in a change of 0.92 eV, against a bar of 0.35 and 1.76 for predicting no change", "least_change_taken_as_resolved": "0.95 eV"}, "conduction offset": {"bar": "missed, with a mean error in a change of 0.70 eV, against a bar of 0.35 and 1.42 for predicting no change", "least_change_taken_as_resolved": "0.95 eV"}}}, "known_limit": "Our DFT code often warns that a k-mesh, which is shifted off Γ, lacks the crystal's symmetry. For 107 bulk crystals with that warning, the HSE06 gaps were within 0.1 eV of VASP's. Its effect on the slabs is untested.", "warnings": ["Nothing tests how far the two crystals would react in time, or whether this interface could be grown. Other faces, endings or oxygen contents can give very different values."], "substrate": {"formula": "CuScO2", "space_group": "P6_3/mmc", "lattice_lengths_A": [3.212, 3.212, 11.378], "face": "(11-20)", "cells_in_the_ending": 1, "outer_planes_before_relaxing": "Cu₂Sc₂O₄, Cu₂Sc₂O₄ at 1.6 Å", "on_the_relaxed_bare_face": "each element's outermost atom lies at a depth of 0.0 Å for O, 0.1 Å for Sc and 0.1 Å for Cu", "hse06_gap_eV": 3.65, "r2scan_rvv10_gap_without_spin_orbit_coupling_eV": 2.55, "spin_orbit_coupling_included": true, "bare_ionisation_energy_eV": 4.9, "bare_electron_affinity_eV": 1.25}, "film": {"formula": "Ba2ZnO3", "space_group": "C2/c", "lattice_lengths_A": [5.803, 11.328, 12.557], "face": "(001)", "cells_in_the_ending": 1, "outer_planes_before_relaxing": "O, Ba at 0.5 Å, BaO at 1.4 Å, Zn at 1.6 Å", "on_the_relaxed_bare_face": "each element's outermost atom lies at a depth of 0.0 Å for O, 0.3 Å for Ba and 1.4 Å for Zn", "note": "The lattice lengths are the unstrained crystal's, and the bare levels the strained film's.", "hse06_gap_eV": 4.47, "r2scan_rvv10_gap_without_spin_orbit_coupling_eV": 3.44, "spin_orbit_coupling_included": true, "bare_ionisation_energy_eV": 5.25, "bare_electron_affinity_eV": 0.78}, "fit": "2 cells of Ba₂ZnO₃(001) on 1 of CuScO₂(11-20), with [100] along [1-100], in 63.3 Å² and 168 atoms; the film is strained by +0.4% and −4.1% in the plane and +1.6% along its normal", "values": {"valence_offset_eV": -1.24, "conduction_offset_eV": -0.42, "work_of_separation_J_per_m2": 1.37, "shortest_distance_across_A": 1.99, "interface_dipole_eV": -0.9, "alignment": "staggered (type II), with the lower conduction edge in Ba₂ZnO₃ and the higher valence edge in CuScO₂"}, "standard_errors": {}, "definitions": {"valence_offset_eV": "The film's valence edge less the substrate's.", "conduction_offset_eV": "The film's conduction edge less the substrate's.", "work_of_separation_J_per_m2": "The energy to part the interface into two relaxed slabs, with the film still strained.", "shortest_distance_across_A": "The shortest distance between an atom of the substrate and one of the film.", "interface_dipole_eV": "How far joining raises the film's levels against the substrate's, from where a common vacuum level puts them."}, "search": ["the learned potential PET-MAD, with D3's dispersion, relaxed 32 placings, and has a work of separation of 1.43 J/m² for this one", "CuScO₂ ends, before relaxing and in one cell of its face, in Cu₂Sc₂O₄, Cu₂Sc₂O₄ at 1.6 Å", "Ba₂ZnO₃ ends, before relaxing and in one cell of its face, in O, Ba at 0.5 Å, BaO at 1.4 Å, Zn at 1.6 Å"], "other_endings": [], "bonding": "shortest distance across 1.99 Å (O–Sc, the film's atom first); contacts within 1.17 times their covalent radii and 0.7 Å of both atoms' shortest: O–Sc 3.2 per nm² at 1.99–2.01 Å, Ba–O 6.3 per nm² at 2.60–3.12 Å, Ba–Cu 3.2 per nm² at 3.60–3.61 Å", "structure": {"cell_A": [[5.564, 0.0, 0.0], [0.0, 11.378, 0.0], [0.0, 0.0, 50.4]], "symbols": "Cu Cu Sc Sc O O O O Cu Cu Sc Sc O O O O Cu Cu Sc Sc O O O O Cu Cu Sc Sc O O O O Cu Cu Sc Sc O O O O Cu Cu Sc Sc O O O O Cu Cu Sc Sc O O O O Cu Cu Sc Sc O O O O Cu Cu Sc Sc O O O O Cu Cu Sc Sc O O O O Cu Cu Sc Sc O O O O Cu Cu Sc Sc O O O O O Ba O Ba Zn O O Zn Ba O Ba O O Ba O Ba Zn O O Zn Ba O Ba O O Ba O Ba Zn O O Zn Ba O Ba O O Ba O Ba Zn O O Zn Ba O Ba O O Ba O Ba Zn O O Zn Ba O Ba O O Ba O Ba Zn O O Zn Ba O Ba O", "substrate_atoms": 96, "positions_from_the_learned_potential_A": [[1.07, 2.84, 6.67], [4.5, 8.53, 6.68], [2.78, 11.37, 6.65], [2.78, 5.68, 6.65], [1.07, 1.03, 6.53], [4.49, 10.33, 6.54], [4.49, 6.72, 6.54], [1.07, 4.65, 6.54], [3.66, 2.84, 8.13], [1.9, 8.53, 8.14], [5.56, 11.38, 7.96], [5.56, 5.69, 7.97], [3.71, 1.03, 8.08], [1.85, 10.35, 8.09], [1.85, 6.72, 8.08], [3.71, 4.66, 8.09], [0.94, 2.84, 9.65], [4.63, 8.53, 9.65], [2.78, 0.0, 9.72], [2.78, 5.69, 9.72], [0.93, 1.01, 9.67], [4.64, 10.36, 9.67], [4.63, 6.7, 9.67], [0.93, 4.67, 9.67], [3.71, 2.84, 11.27], [1.85, 8.53, 11.27], [5.56, 0.0, 11.27], [5.56, 5.69, 11.27], [3.71, 1.02, 11.27], [1.85, 10.36, 11.27], [1.85, 6.71, 11.27], [3.71, 4.67, 11.27], [0.93, 2.84, 12.87], [4.64, 8.53, 12.87], [2.78, 0.0, 12.87], [2.78, 5.69, 12.87], [0.93, 1.02, 12.87], [4.64, 10.36, 12.87], [4.64, 6.71, 12.87], [0.93, 4.67, 12.87], [3.71, 2.84, 14.48], [1.85, 8.53, 14.48], [5.56, 0.0, 14.48], [5.56, 5.69, 14.48], [3.71, 1.02, 14.48], [1.85, 10.36, 14.48], [1.85, 6.71, 14.48], [3.71, 4.67, 14.48], [0.93, 2.84, 16.08], [4.64, 8.53, 16.08], [2.78, 0.0, 16.08], [2.78, 5.69, 16.08], [0.93, 1.02, 16.08], [4.64, 10.36, 16.08], [4.64, 6.71, 16.08], [0.93, 4.67, 16.08], [3.71, 2.84, 17.69], [1.85, 8.53, 17.69], [5.56, 0.0, 17.69], [5.56, 5.69, 17.69], [3.71, 1.02, 17.69], [1.85, 10.36, 17.69], [1.85, 6.71, 17.69], [3.71, 4.67, 17.69], [0.92, 2.85, 19.29], [4.65, 8.54, 19.3], [2.71, 0.01, 19.3], [2.85, 5.71, 19.3], [0.85, 1.03, 19.29], [4.56, 10.37, 19.27], [4.72, 6.72, 19.29], [1.0, 4.68, 19.27], [3.73, 2.87, 20.89], [1.84, 8.56, 20.89], [5.41, 0.03, 20.86], [0.16, 5.71, 20.86], [3.57, 1.05, 20.88], [1.7, 10.39, 20.87], [2.0, 6.74, 20.89], [3.87, 4.7, 20.86], [0.9, 2.83, 22.41], [4.66, 8.51, 22.38], [2.5, 0.06, 22.54], [3.06, 5.73, 22.53], [0.65, 1.03, 22.54], [4.34, 10.31, 22.42], [4.91, 6.72, 22.53], [1.22, 4.63, 22.44], [3.82, 2.86, 23.82], [1.79, 8.56, 23.84], [5.14, 11.23, 23.99], [0.42, 5.59, 23.99], [3.48, 1.1, 23.99], [1.48, 10.34, 23.98], [2.11, 6.79, 24.0], [4.1, 4.64, 23.97], [3.21, 5.55, 43.87], [0.18, 5.63, 43.54], [5.5, 7.98, 42.67], [2.95, 7.6, 42.45], [0.2, 9.92, 42.49], [1.81, 9.99, 41.37], [1.77, 5.39, 41.3], [3.36, 9.96, 40.21], [0.57, 7.63, 40.03], [3.55, 8.02, 39.81], [3.33, 5.44, 39.07], [0.47, 5.36, 38.54], [0.68, 8.85, 37.69], [3.37, 8.75, 37.18], [3.11, 6.17, 36.43], [0.56, 6.58, 36.17], [3.34, 4.26, 36.04], [4.93, 4.25, 34.93], [4.93, 8.83, 34.93], [0.95, 4.26, 33.83], [3.74, 6.58, 33.7], [1.18, 6.17, 33.44], [0.93, 8.75, 32.69], [3.62, 8.85, 32.18], [3.83, 5.36, 31.33], [0.89, 5.45, 30.81], [0.76, 8.06, 30.0], [3.66, 7.63, 29.85], [1.03, 9.98, 29.65], [2.63, 10.01, 28.49], [2.34, 5.37, 28.59], [4.36, 9.86, 27.51], [1.21, 7.65, 27.35], [4.32, 7.93, 27.3], [3.69, 5.64, 26.33], [0.72, 5.38, 25.95], [0.43, 11.24, 43.87], [2.97, 11.32, 43.54], [2.72, 2.29, 42.67], [0.17, 1.91, 42.45], [2.98, 4.23, 42.49], [4.6, 4.3, 41.37], [4.55, 11.08, 41.3], [0.58, 4.27, 40.21], [3.36, 1.94, 40.03], [0.77, 2.34, 39.81], [0.55, 11.13, 39.07], [3.25, 11.05, 38.54], [3.46, 3.16, 37.69], [0.59, 3.06, 37.18], [0.33, 0.48, 36.43], [3.34, 0.89, 36.17], [0.56, 9.95, 36.04], [2.15, 9.94, 34.93], [2.15, 3.14, 34.93], [3.74, 9.95, 33.83], [0.96, 0.89, 33.7], [3.97, 0.48, 33.44], [3.71, 3.06, 32.69], [0.84, 3.16, 32.18], [1.05, 11.05, 31.33], [3.81, 11.15, 30.81], [3.53, 2.32, 30.08], [0.99, 1.93, 29.87], [3.62, 4.25, 29.67], [5.12, 4.2, 28.48], [5.4, 11.14, 28.61], [1.17, 4.19, 27.45], [4.3, 1.97, 27.35], [1.69, 2.35, 27.24], [1.81, 11.33, 26.37], [4.76, 10.92, 25.91]], "relaxed_positions_A": [[1.07, 2.84, 6.67], [4.5, 8.53, 6.68], [2.78, 11.37, 6.65], [2.78, 5.68, 6.65], [1.07, 1.03, 6.53], [4.49, 10.33, 6.54], [4.49, 6.72, 6.54], [1.07, 4.65, 6.54], [3.66, 2.84, 8.13], [1.9, 8.53, 8.14], [5.56, 11.38, 7.96], [5.56, 5.69, 7.97], [3.71, 1.03, 8.08], [1.85, 10.35, 8.09], [1.85, 6.72, 8.08], [3.71, 4.66, 8.09], [0.94, 2.84, 9.65], [4.63, 8.53, 9.65], [2.78, 0.0, 9.72], [2.78, 5.69, 9.72], [0.93, 1.01, 9.67], [4.64, 10.36, 9.67], [4.63, 6.7, 9.67], [0.93, 4.67, 9.67], [3.71, 2.84, 11.27], [1.85, 8.53, 11.27], [5.56, 0.0, 11.27], [5.56, 5.69, 11.27], [3.71, 1.02, 11.27], [1.85, 10.36, 11.27], [1.85, 6.71, 11.27], [3.71, 4.67, 11.27], [0.93, 2.84, 12.87], [4.64, 8.53, 12.87], [2.78, 0.0, 12.87], [2.78, 5.69, 12.87], [0.93, 1.02, 12.87], [4.64, 10.36, 12.87], [4.64, 6.71, 12.87], [0.93, 4.67, 12.87], [3.71, 2.84, 14.48], [1.85, 8.53, 14.48], [5.56, 0.0, 14.48], [5.56, 5.69, 14.48], [3.71, 1.02, 14.48], [1.85, 10.36, 14.48], [1.85, 6.71, 14.48], [3.71, 4.67, 14.48], [0.93, 2.84, 16.08], [4.64, 8.53, 16.08], [2.78, 0.0, 16.08], [2.78, 5.69, 16.08], [0.93, 1.02, 16.08], [4.64, 10.36, 16.08], [4.64, 6.71, 16.08], [0.93, 4.67, 16.08], [3.71, 2.84, 17.69], [1.85, 8.53, 17.69], [5.56, 0.0, 17.69], [5.56, 5.69, 17.69], [3.71, 1.02, 17.69], [1.85, 10.36, 17.69], [1.85, 6.71, 17.69], [3.71, 4.67, 17.69], [0.92, 2.85, 19.29], [4.65, 8.54, 19.3], [2.71, 0.01, 19.3], [2.85, 5.71, 19.3], [0.85, 1.03, 19.3], [4.56, 10.36, 19.28], [4.72, 6.72, 19.3], [1.01, 4.67, 19.28], [3.74, 2.87, 20.89], [1.83, 8.56, 20.9], [5.41, 0.03, 20.87], [0.16, 5.7, 20.87], [3.57, 1.05, 20.89], [1.69, 10.38, 20.87], [2.0, 6.73, 20.89], [3.87, 4.69, 20.86], [0.89, 2.82, 22.42], [4.66, 8.51, 22.4], [2.5, 0.05, 22.54], [3.06, 5.72, 22.53], [0.65, 1.02, 22.54], [4.34, 10.3, 22.41], [4.91, 6.71, 22.54], [1.22, 4.61, 22.44], [3.83, 2.85, 23.87], [1.77, 8.54, 23.89], [5.14, 11.21, 23.99], [0.4, 5.58, 24.0], [3.5, 1.08, 24.0], [1.49, 10.33, 23.99], [2.1, 6.77, 24.01], [4.1, 4.63, 23.97], [3.2, 5.57, 43.87], [0.18, 5.65, 43.55], [5.5, 7.99, 42.67], [2.95, 7.62, 42.45], [0.2, 9.94, 42.49], [1.81, 10.01, 41.38], [1.77, 5.41, 41.31], [3.36, 9.98, 40.22], [0.57, 7.65, 40.03], [3.55, 8.04, 39.81], [3.33, 5.46, 39.08], [0.46, 5.38, 38.55], [0.68, 8.87, 37.69], [3.37, 8.76, 37.18], [3.11, 6.19, 36.43], [0.56, 6.6, 36.18], [3.34, 4.28, 36.05], [4.93, 4.27, 34.94], [4.93, 8.85, 34.94], [0.95, 4.28, 33.83], [3.73, 6.6, 33.7], [1.18, 6.19, 33.45], [0.92, 8.77, 32.7], [3.61, 8.87, 32.18], [3.82, 5.38, 31.33], [0.89, 5.46, 30.81], [0.76, 8.07, 30.01], [3.66, 7.64, 29.85], [1.02, 9.99, 29.66], [2.62, 10.01, 28.49], [2.36, 5.39, 28.59], [4.36, 9.87, 27.52], [1.2, 7.68, 27.33], [4.33, 7.94, 27.31], [3.67, 5.66, 26.32], [0.69, 5.41, 25.98], [0.42, 11.26, 43.87], [2.96, 11.34, 43.55], [2.72, 2.31, 42.67], [0.17, 1.93, 42.45], [2.98, 4.25, 42.49], [4.59, 4.32, 41.38], [4.55, 11.1, 41.31], [0.58, 4.29, 40.22], [3.35, 1.96, 40.03], [0.77, 2.35, 39.81], [0.55, 11.15, 39.08], [3.25, 11.07, 38.55], [3.46, 3.18, 37.69], [0.58, 3.08, 37.18], [0.33, 0.5, 36.43], [3.34, 0.91, 36.18], [0.56, 9.97, 36.05], [2.14, 9.96, 34.94], [2.14, 3.16, 34.94], [3.73, 9.97, 33.83], [0.95, 0.91, 33.7], [3.96, 0.5, 33.45], [3.7, 3.08, 32.7], [0.83, 3.18, 32.18], [1.04, 11.07, 31.33], [3.8, 11.16, 30.81], [3.52, 2.32, 30.1], [0.98, 1.96, 29.86], [3.62, 4.25, 29.68], [5.15, 4.17, 28.53], [5.39, 11.16, 28.62], [1.18, 4.21, 27.45], [4.3, 1.99, 27.34], [1.7, 2.36, 27.25], [1.81, 11.34, 26.37], [4.78, 10.94, 25.93]], "largest_force_eV_per_A": 0.014}, "run_times": ["structure search with the learned potential PET-MAD and D3 (168 atoms): 268 s on 16 vCPUs (Intel Xeon).", "r²SCAN+rVV10 potentials and edges of a bulk crystal in our DFT code, 2 runs (8 to 24 atoms): 4 to 14 s each on 16 vCPUs (AMD EPYC).", "HSE06 band edges of a bulk crystal in our DFT code (8 atoms): 6 s on 16 vCPUs (AMD EPYC).", "HSE06 band edges of a bulk crystal in our DFT code (24 atoms): 9 s on 60 vCPUs (AMD EPYC).", "r²SCAN+rVV10 relaxation of a slab in our DFT code, 3 runs (72 to 168 atoms): 77 to 889 s each on 16 vCPUs (AMD EPYC).", "r²SCAN+rVV10 single point of a slab in our DFT code, 3 runs (72 to 168 atoms): 26 to 355 s each on 16 vCPUs (AMD EPYC)."]}